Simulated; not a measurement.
{"formula": "BaAg2S2", "space_group": "I4_1/amd", "property": "orbital make-up of the electronic states", "method": {"name": "r²SCAN+rVV10, with Löwdin's projections of the states", "program": "our DFT code", "known_error": "In our tests on 61 crystals, our DFT code and VASP agreed within 0.05 eV on a centre and 1 point on a share nine times in ten, but another choice of orbitals often changes a share by 10 to 60% of itself, and typically moves a centre by 0.1 eV, or by 0.3 for an early metal's d and 0.7 for a metal's p."}, "notes": ["Our DFT code projects the states on free atoms' orbitals, made orthogonal by Löwdin's method, and our own script averages over energy, so counts and shares are approximate.", "A shell's centre is the mean energy of the middle 80% of its filled states, over all its element's atoms, and its marks are the means around their 10% and 90% points. Its count includes its share of the bonds, so a formally empty shell has one too.", "Energies are from the valence-band top, and states are counted down to −12 eV, or −17 for Ba 5p and S 3p. A shell may have gaps between its marks, so its centre is a mean and needn't be a level. Weight in a distant band can pull a mark far out, and the centre too.", "The shares of the highest filled and the lowest empty state are means over any states that are degenerate with them. Those within 0.3 eV can differ, since a flatter band nearby can outweigh that state.", "The rest of the states lies in shells that aren't named, such as most elements' outer s, or in no orbital, as between the atoms. Most metals' empty p shells aren't projected on, so their neighbours' counts and shares take in part of that weight.", "The empty d shell of Ba is projected on for the shares, and not for the counts.", "The d shell of Ba is wide enough to take in part of the neighbours' states, so its weight in the filled states can be too high.", "These states are calculated without spin–orbit coupling, which would split Ba 5p.", "The remaining notes are on the crystal's structure and ground state.", "r²SCAN+rVV10 puts Cu's and Ag's filled d levels too high, so such a compound's gap is typically 0.6 to 1.1 eV too narrow, and can close."], "caution": "The crystal's structure or ground state is in some doubt; see the notes after the results.", "structure": {"origin_choice": 2, "cell": {"a": 6.336, "c": 13.011}, "sites": [["Ag", "8c", 0, 0, 0], ["Ba", "4b", 0, 0.25, 0.375], ["S", "8e", 0, 0.25, 0.1359]], "relaxed_in": "r²SCAN+rVV10", "starting_structure": "a guess, made by putting other elements into another crystal's structure, and relaxing or resizing it with learned potentials"}, "values": {"filled_shells": {"Ag 4d": {"electrons_per_atom": 9.8, "centre_eV": -3.18, "lower_mark_eV": -4.4, "upper_mark_eV": -1.7}, "Ba 5p": {"electrons_per_atom": 6.0, "centre_eV": -11.98, "lower_mark_eV": -12.9, "upper_mark_eV": -11.0}, "S 3p": {"electrons_per_atom": 5.2, "centre_eV": -1.97, "lower_mark_eV": -4.5, "upper_mark_eV": -0.5}}, "shares_within_0.3_eV_of_the_valence_band_top_percent": {"S 3p": 58, "Ag 4d": 27, "Ba 5d": 2, "the rest": 13}, "shares_within_0.3_eV_of_the_conduction_band_bottom_percent": {"Ba 5d": 71, "S 3p": 3, "Ag 4d": 2, "the rest": 24}, "shares_of_the_highest_filled_state_percent": {"S 3p": 64, "Ag 4d": 27, "the rest": 9}, "shares_of_the_lowest_empty_state_percent": {"Ba 5d": 78, "S 3p": 2, "Ag 4d": 1, "the rest": 19}}, "ground_state": {"method": "r²SCAN+rVV10", "program": "our DFT code", "energy_above_hull_meV_per_atom": 15, "magnetic_order": "none"}, "notes_on_the_results": {"notes": ["The highest energy at which Ba 5p holds most of the states is −11.09 eV, with no empty range between that and the next filled states.", "The remaining notes are on the crystal's structure and ground state.", "The crystal lies 15 meV per atom above another structure of this formula, one from our own calculations in space group R-3."]}, "run_times": {"this_property": ["Our DFT code, r²SCAN+rVV10 single point with density of states, 2 runs (10 atoms, 5×5×5 k-mesh, 10×10×10 k-mesh for the density of states): 16 to 20 s each on 16 vCPUs (AMD EPYC).", "Of these, the runs added for the analysis of the shells (methods run: r²SCAN+rVV10) used 5.3 vCPU-minutes.", "Of these, the runs added for the analysis of the band edges (methods run: r²SCAN+rVV10) used 4.3 vCPU-minutes.", "A calculation may also rest on runs that weren't added for it."]}}